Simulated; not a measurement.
{"formula": "Cm(SO4)F", "space_group": "Pnma", "property": "Bader charges", "method": {"name": "r²SCAN, with Bader's analysis of the density", "program": "our DFT code", "known_error": "In our tests on over 100 crystals, our DFT code's and VASP's mean charges of an element differed by 0.01 e in the median, and by about 0.3 e at most, in perchlorates, where our DFT code's match a calculation with all the electrons."}, "notes": ["A Bader charge is not an oxidation state: in a salt it's usually smaller, and in an alloy it also counts how the atoms share the space.", "Our own script averages the atoms' charges, and gives any maximum of the density on a bond between two like atoms of a non-metal or metalloid to those atoms.", "The values leave out spin–orbit coupling.", "The remaining notes are on the crystal's structure and ground state.", "Nearly all the compounds of Cm from which the hull is built are copies of like elements' compounds, so a missing competing phase is likelier than usual.", "The gap in r²SCAN is typically 20 to 30% too narrow, by our tests.", "With spin–orbit coupling a gap in r²SCAN is usually too narrow, so it needn't be nearer the real one than the gap without.", "r²SCAN can choose the wrong magnetic order, or give one to a crystal that really has none."], "caution": "The crystal's structure or ground state is in some doubt; see the notes after the results.", "values": {"mean_charges_e": {"Cm": 2.34, "S": 4.12, "O": -1.42, "F": -0.78}, "mean_basin_volumes_Å3": {"Cm": 16.7, "S": 3.5, "O": 15.7, "F": 16.2}}, "structure": {"cell": {"a": 8.621, "b": 7.15, "c": 6.521}, "sites": [["Cm", "4c", 0.0559, 0.25, 0.1483], ["S", "4c", 0.4101, 0.25, 0.8128], ["O", "4c", 0.017, 0.25, 0.5141], ["O", "4c", 0.2482, 0.25, 0.8759], ["O", "8d", 0.0577, 0.5857, 0.1763], ["F", "4c", 0.294, 0.25, 0.3009]], "relaxed_in": "r²SCAN", "starting_structure": "a guess, made by putting other elements into another crystal's structure, with its cell estimated from like compounds, by learned potentials and a fit to DFT's volumes"}, "ground_state": {"method": "r²SCAN", "program": "our DFT code", "energy_above_hull_meV_per_atom": 0, "magnetic_order": "antiferromagnetic"}, "notes_on_the_results": {"notes": ["The remaining notes are on the crystal's structure and ground state.", "In rougher runs, whose k-points may differ, another magnetic order lies only 1.3 meV per Cm above the one that is given, and has a gap in r²SCAN that is about 0.4 eV narrower."]}, "run_times": {"this_property": ["Our DFT code, r²SCAN single point with Bader charges (28 atoms, 96 k-points, spin-polarised): 85 s on 16 vCPUs (Intel Xeon)."]}}